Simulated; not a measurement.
{"material": "a (111) superlattice of perovskite SrTiO₃ and LaScO₃, with 1 and 1 planes of cations in turn, stress-free", "wanted": "its energy against competing phases", "series": ["a (111) superlattice of perovskite SrTiO₃ and another oxide, with 1 and 1 planes of cations in turn, stress-free: that oxide changes", "a (hkl) superlattice of perovskite SrTiO₃ and LaScO₃, with 1 and 1 planes of cations in turn, stress-free: the layers' plane changes", "a (111) superlattice of perovskite SrTiO₃ and LaScO₃, stress-free: the number of planes of each changes"], "method": "Plane-wave PAW DFT in VASP 6.6.1 (a patched build, r10), at 0 K and without spin, in a neutral periodic cell, Sr₄La₄Ti₄Sc₄O₂₄. It has a cutoff of 600 eV, mostly the GW potentials, a correction for Pulay stress, and 8 k-points, moved a quarter of a step off Γ. The learned potential PET-MAD searched for distortions from 34 shaken starts, and PBEsol relaxed its lowest minimum. Each functional relaxed the atoms and the lattice itself, and went on downhill wherever a vibration at Γ was unstable, alone or with a strain, whose stiffness was taken from the learned potential. So only distortions with this cell's period were tried. Each other phase has its own search and relaxations, in a cell and on a k-mesh of its own. HSE06's energies are for the r²SCAN+rVV10 structures, as PBEsol's on a fine k-mesh plus the hybrid's change from it on a coarse one.", "definitions": "A formula unit is that of the undoped host, SrTiO₃, with its share of any added or missing atoms. Energies have no zero-point or thermal part, and no surfaces. A cell's framework is the bonds of the cations on Ti's sites, up to 1.3 times each one's mean length. The cell counts as its phase while it keeps most of the ideal framework's bonds, gains few others, and keeps roughly its shape, so it may be tilted, distorted, or rebuilt around a dopant. Coordinations are Hoppe's effective ones. Other compounds of these elements, which weren't tried, may lie lower.", "known_errors": ["These energies have no check against measurements for such oxides.", "No superlattice has a check against measurements.", "In four cases, finer k-meshes moved these energies by up to 1.5 meV per formula unit (6% of that difference), and HSE06's by up to 4 meV (1% of that one).", "The learned potential slightly favours polar forms. Of the first 135 cells that were searched again from another seed, two ended lower, by 1 and 4 meV per formula unit. "], "a_formula_unit_could_split_into": {"perovskite SrTiO₃": 0.5, "perovskite LaScO₃": 0.5}, "its energy over the compounds into which it could split, in meV per formula unit": {"r²SCAN+rVV10": 14.3, "PBEsol": 14.2, "LDA": 11.9, "HSE06": 13.1, "methods_agree_on_the_sign": "yes"}, "each_phase_in_r²SCAN+rVV10": {"perovskite": {"space_group": "Pc", "a_b_c_A": [3.972, 3.962, 3.972], "volume_per_formula_unit_A3": 62.52, "mean_bond_A_and_coordination": {"Sr": [2.674, 9.0], "La": [2.567, 7.6], "Sc": [2.084, 6.0], "Ti": [1.962, 6.0]}, "framework's_bonds": {"ideal": 48, "lost": 0, "new": 0}, "largest_shift_from_an_ideal_site_A": 0.46, "HSE06_gap_eV": 4.63}, "perovskite SrTiO₃": {"space_group": "Cc", "a_b_c_A": [3.899, 3.899, 3.894], "volume_per_formula_unit_A3": 59.2, "mean_bond_A_and_coordination": {"Sr": [2.743, 11.7], "Ti": [1.949, 5.9]}, "framework's_bonds": {"ideal": 24, "lost": 0, "new": 0}, "largest_shift_from_an_ideal_site_A": 0.13, "HSE06_gap_eV": 3.49}, "perovskite LaScO₃": {"space_group": "Pnma", "a_b_c_A": [4.045, 4.045, 4.036], "volume_per_formula_unit_A3": 66.01, "mean_bond_A_and_coordination": {"La": [2.518, 6.6], "Sc": [2.098, 6.0]}, "framework's_bonds": {"ideal": 24, "lost": 0, "new": 0}, "largest_shift_from_an_ideal_site_A": 0.58, "HSE06_gap_eV": 5.87}}, "run_times": ["a search with the learned potential PET-MAD, 3 runs (20 to 40 atoms): 70 to 157 s each on 16 vCPUs (AMD EPYC).", "PBEsol relaxation in VASP, 2 runs (40 atoms): 156 to 585 s each on 32 vCPUs (AMD EPYC, Intel Xeon).", "PBEsol forces on displaced atoms in VASP, 4 runs (40 atoms): 2,125 to 2,596 s each on 32 vCPUs (AMD EPYC).", "r²SCAN+rVV10 relaxation in VASP (40 atoms): 1,484 s on 32 vCPUs (AMD EPYC).", "PBEsol permittivity and Born charges by perturbation theory in VASP, 2 runs (40 atoms): 2,263 to 3,025 s each on 32 vCPUs (AMD EPYC).", "r²SCAN+rVV10 forces on displaced atoms in VASP, 4 runs (40 atoms): 1,328 to 1,640 s each on 32 vCPUs (AMD EPYC, Intel Xeon).", "r²SCAN+rVV10 relaxation under constant forces in VASP, 2 runs (40 atoms): 1,599 to 1,700 s each on 32 vCPUs (AMD EPYC).", "r²SCAN+rVV10 levels on a fine mesh in VASP (40 atoms): 1,204 s on 32 vCPUs (AMD EPYC).", "PBEsol relaxation under constant forces in VASP, 2 runs (40 atoms): 440 to 507 s each on 32 vCPUs (AMD EPYC).", "PBEsol levels on a fine mesh in VASP, 2 runs (40 atoms): 717 to 855 s each on 32 vCPUs (AMD EPYC).", "LDA relaxation in VASP (40 atoms): 474 s on 32 vCPUs (Intel Xeon).", "LDA forces on displaced atoms in VASP, 2 runs (40 atoms): 299 to 2,159 s each on 32 vCPUs (AMD EPYC).", "LDA permittivity and Born charges by perturbation theory in VASP (40 atoms): 2,226 s on 32 vCPUs (AMD EPYC).", "LDA relaxation under constant forces in VASP, 2 runs (40 atoms): 405 to 444 s each on 32 vCPUs (AMD EPYC).", "LDA levels on a fine mesh in VASP (40 atoms): 839 s on 32 vCPUs (AMD EPYC).", "HSE06 single point in VASP, 3 runs (20 to 40 atoms): 371 to 1,539 s each on 32 vCPUs (AMD EPYC).", "dielectric-dependent hybrid single point in VASP (40 atoms): 1,336 s on 32 vCPUs (AMD EPYC).", "PBEsol relaxation in VASP, 4 runs (20 atoms): 125 to 726 s each on 16 vCPUs (AMD EPYC).", "PBEsol forces on displaced atoms in VASP, 4 runs (20 atoms): 819 to 1,289 s each on 16 vCPUs (AMD EPYC).", "r²SCAN+rVV10 relaxation in VASP, 3 runs (20 atoms): 293 to 1,237 s each on 16 vCPUs (AMD EPYC, Intel Xeon).", "PBEsol permittivity and Born charges by perturbation theory in VASP, 2 runs (20 atoms): 1,308 to 2,696 s each on 16 vCPUs (AMD EPYC).", "r²SCAN+rVV10 forces on displaced atoms in VASP, 5 runs (20 atoms): 593 to 1,093 s each on 16 vCPUs (AMD EPYC, Intel Xeon).", "LDA relaxation in VASP, 2 runs (20 atoms): 294 to 856 s each on 16 vCPUs (AMD EPYC).", "LDA forces on displaced atoms in VASP, 3 runs (20 atoms): 135 to 513 s each on 16 vCPUs (AMD EPYC).", "PBEsol levels on a fine mesh in VASP, 2 runs (20 atoms): 169 to 176 s each on 16 vCPUs (AMD EPYC)."]}